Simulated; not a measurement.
{"formula": "CuGa5Te8", "space_group": "C2", "property": "band gap", "method": {"name": "HSE06, without phonons or spin–orbit coupling, but for the values that name the coupling", "program": "dft", "known_error": "In our tests on 80 compounds of Cu or Ag, HSE06 missed the measured gap by 0.35 eV on average, and was usually too narrow."}, "notes": ["The change that spin–orbit coupling makes to the gap is from HSE06 made self-consistent with it.", "The remaining notes are on the crystal's structure and ground state.", "The ground state's two gaps alone don't show whether spin–orbit coupling has inverted the bands."], "structure": {"cell": {"a": 8.399, "b": 11.806, "c": 8.395, "beta": 89.92}, "sites": [["Cu", "2a", 0, 0, 0], ["Ga", "2a", 0, 0.4889, 0], ["Ga", "2b", 0, 0.0103, 0.5], ["Ga", "2b", 0, 0.4992, 0.5], ["Ga", "4c", 0.2368, 0.2496, 0.7531], ["Te", "4c", 0.0123, 0.6337, 0.7523], ["Te", "4c", 0.0224, 0.1303, 0.2427], ["Te", "4c", 0.2417, 0.8684, 0.9858], ["Te", "4c", 0.2468, 0.8667, 0.5192]], "relaxed_in": "r²SCAN+rVV10", "starting_structure": "a guess, made by putting other elements into another crystal's structure, and relaxing or resizing it with learned potentials"}, "values": {"band_gap_eV": 0.83, "gap_type": "direct", "valence_top_at": "Γ", "conduction_bottom_at": "Γ", "least_direct_gap_eV": 0.83, "band_gap_with_spin_orbit_eV": 0.62, "least_direct_gap_with_spin_orbit_eV": 0.62}, "ground_state": {"method": "r²SCAN+rVV10", "program": "dft", "energy_above_hull_meV_per_atom": 0, "band_gap_eV": 0.39, "band_gap_with_spin_orbit_eV": 0.23, "magnetic_order": "none"}, "notes_on_the_results": {"notes": ["The remaining notes are on the crystal's structure and ground state.", "An estimate puts this formula's other structure higher. It rests on a stored DFT result in the DFT code's r²SCAN, shifted by a fit to the scale of the DFT code's r²SCAN+rVV10. Only the shift depends on a structure that a learned potential relaxed."]}, "run_times": {"this_property": ["HSE06 single point with band energies (14 atoms, 45 k-points, bands at 3 k-points): 46 s on 32 vCPUs (AMD EPYC).", "HSE06 single point with band energies, 2 runs (14 atoms): 17 s (8 k-points, bands at 1 k-point) and 44 s (3×3×3 k-mesh, bands at 3 k-points) on 16 vCPUs (AMD EPYC).", "HSE06 single point (14 atoms, 45 k-points): 31 s on 32 vCPUs (AMD EPYC).", "HSE06 single point, 2 runs (14 atoms): 16 s (8 k-points) and 38 s (3×3×3 k-mesh) on 16 vCPUs (AMD EPYC).", "HSE06+SOC single point (14 atoms, 3×3×3 k-mesh): 3.1 min on 32 vCPUs (AMD EPYC).", "HSE06+SOC single point with band energies (14 atoms, 3×3×3 k-mesh, bands at 5 k-points): 4.4 min on 32 vCPUs (AMD EPYC).", "Together these used 5.2 vCPU-hours."]}}